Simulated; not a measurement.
{"formula": "Cs2OsP2", "space_group": "Ibam", "property": "plasma frequency and Fermi velocity", "method": {"name": "r²SCAN+rVV10", "program": "The DFT code and BoltzTraP2 26.3.1", "known_error": "In our tests on 28 metals, its plasma frequencies missed the measured ones by 13% in the median and were mostly too high, most of all in the magnets Fe and FeSn, at 1.7 and 2.6 times the measured."}, "notes": ["BoltzTraP2 interpolated the bands from 308 irreducible k-points. The sums over the Fermi surface are at 300 K, without spin–orbit coupling. The plasma frequency is Drude's, unscreened. All electrons are taken to have one mean free path λ, which isn't calculated. Correlations that make electrons heavier are left out."], "caution": "Some of these results are doubtful; see the notes after them.", "values": {"plasma_frequency_eV": 2.18, "rms_fermi_velocity_1e5_m_per_s": 3.21, "resistivity_times_mean_free_path_1e-16_ohm_m2": 34.4, "lowest_plasma_frequency_eV": 0.67, "highest_plasma_frequency_eV": 3.66, "resistivity_times_mean_free_path_along_best_axis_1e-16_ohm_m2": 12.4, "resistivity_times_mean_free_path_along_worst_axis_1e-16_ohm_m2": 293}, "structure": {"cell": {"a": 7.746, "b": 13.919, "c": 5.934}, "sites": [["Cs", "8j", 0.1524, 0.3456, 0], ["Os", "4a", 0, 0, 0.25], ["P", "8j", 0.1592, 0.087, 0]], "relaxed_in": "r²SCAN+rVV10", "starting_structure": "a guess, made by putting other elements into another crystal's structure, and relaxing or resizing it with learned potentials"}, "ground_state": {"method": "r²SCAN+rVV10", "program": "dft", "energy_above_hull_meV_per_atom": 64, "magnetic_order": "none"}, "notes_on_the_results": {"notes": ["The plasma frequency is 3.66 eV along c, 0.68 along a and 0.67 along b, with a root mean square of 2.18. On their own k-mesh, these sums have 0.57 states per eV and atom at the Fermi level.", "The resistivity times λ is 12.4 × 10⁻¹⁶ Ω m² along c, 288 along b and 293 along a, with a harmonic mean of 34.4.", "Its free electrons move almost only along one direction. Such a metal often opens a gap by a Peierls distortion, which needs a larger cell or less symmetry than the relaxation allows."]}, "run_times": {"this_property": ["r²SCAN+rVV10 single point with band energies, 5 runs (10 atoms, 135 k-points): from 10 s (bands at 308 k-points) to 39 s (bands at 320 k-points) on 16 vCPUs, summing to 1.9 min.", "BoltzTraP2, band interpolation and Boltzmann transport, 3 runs (10 atoms, 4 bands): from 2 s (132 irreducible k-points) to 4 s (48 irreducible k-points) on 4 vCPUs (Intel Xeon), summing to 9 s.", "Together these used 30 vCPU-minutes."]}}